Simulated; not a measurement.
{"formula": "Fr2KTlBr6", "space_group": "Fm-3m", "property": "effective masses", "method": {"name": "r²SCAN+rVV10 without spin–orbit coupling or phonons, as the bare bands' conductivity masses, averaged over each edge's carriers at 300 K", "program": "The DFT code and BoltzTraP2 26.3.1", "known_error": "In our tests against HSE06 with spin–orbit coupling, r²SCAN's mean masses were 8% off for the electrons of 12 semiconductors and 13% off for the holes of nine, which were mostly too light."}, "notes": ["The distance to the next band is the least at one k-point, among the states within 0.1 eV of the edge.", "Spin–orbit coupling on its heavy atoms can change the masses markedly.", "Spin–orbit coupling splits a degenerate valence top, and in our tests on nine cubic crystals made the holes' density-of-states mass 1.8 times lighter.", "The remaining notes are on the crystal's structure and ground state.", "Nearly all the compounds of Fr from which the hull is built are copies of like elements' compounds, so a missing competing phase is likelier than usual.", "The gap of a halide in r²SCAN+rVV10 is typically 25 to 35% too narrow, by our tests."], "structure": {"cell": {"a": 11.584}, "sites": [["Fr", "8c", 0.25, 0.25, 0.25], ["K", "4a", 0, 0, 0], ["Tl", "4b", 0.5, 0.5, 0.5], ["Br", "24e", 0.264, 0, 0]], "relaxed_in": "r²SCAN+rVV10", "starting_structure": "a guess, made by putting other elements into another crystal's structure, with its cell estimated from like compounds, by learned potentials and a fit to DFT's volumes"}, "values": {"electron_mass_mₑ": 0.46, "electron_density_of_states_mass_mₑ": 0.44, "effective_density_of_conduction_states_at_300_K_per_cm3": 7.3e+18, "conduction_bottom_at": "Γ", "distance_to_the_next_conduction_band_eV": 3.19, "hole_mass_mₑ": 2.5, "hole_density_of_states_mass_mₑ": 8.8, "effective_density_of_valence_states_at_300_K_per_cm3": 6.5e+20, "valence_top_at": "Γ", "distance_to_the_next_valence_band_eV": 0.0}, "ground_state": {"method": "r²SCAN+rVV10", "program": "dft", "energy_above_hull_meV_per_atom": 21, "magnetic_order": "none"}, "notes_on_the_results": {"notes": ["Three bands meet at the valence top, to within 5 meV."]}, "run_times": {"this_property": ["r²SCAN+rVV10 single point with band energies, 2 runs (10 atoms, 3×3×3 k-mesh): 22 s (bands at 10 k-points) and 36 s (bands at 36 k-points) on 4 vCPUs (Intel Xeon).", "r²SCAN+rVV10 single point with band energies, 4 runs (10 atoms, 3×3×3 k-mesh): from 10 s (bands at 61 k-points) to 49 s (bands at 320 k-points) on 16 vCPUs, summing to 1.9 min.", "BoltzTraP2, band interpolation and Boltzmann transport (10 atoms, 9 bands, 251 irreducible k-points): 5 s on 4 vCPUs (AMD EPYC).", "Together these used 34 vCPU-minutes."]}}